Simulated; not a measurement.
{"formula": "La2InSbO7", "space_group": "Imma", "property": "orbital make-up of the electronic states", "method": {"name": "r²SCAN, with Löwdin's projections of the states", "program": "our DFT code", "known_error": "In our tests on 61 crystals, our DFT code and VASP agreed within 0.05 eV on a centre and 1 point on a share nine times in ten, but another choice of orbitals often changes a share by 10 to 60% of itself, and typically moves a centre by 0.1 eV, or by 0.3 for an early metal's d and 0.7 for a metal's p."}, "notes": ["Our DFT code projects the states on free atoms' orbitals, made orthogonal by Löwdin's method, and our own script averages over energy, so counts and shares are approximate.", "A shell's centre is the mean energy of the middle 80% of its filled states, over all its element's atoms, and its marks are the means around their 10% and 90% points. Its count includes its share of the bonds, so a formally empty shell has one too.", "What a shell has below the lowest energy that is counted, as in the 2s bands of N, O and F, is left out, so its count can be short.", "Energies are from the valence-band top, and states are counted down to −12 eV, or −17 for In 5s and Sb 5s. A shell may have gaps between its marks, so its centre is a mean and needn't be a level. Weight in a distant band can pull a mark far out, and the centre too.", "The shares of the highest filled and the lowest empty state are means over any states that are degenerate with them. Those within 0.3 eV can differ, since a flatter band nearby can outweigh that state.", "The rest of the states lies in shells that aren't named, such as most elements' outer s, or in no orbital, as between the atoms. At the lowest empty state it is so large that the named shells are a poor description. Most metals' empty p shells aren't projected on, so their neighbours' counts and shares take in part of that weight.", "The d shell of La is wide enough to take in part of the neighbours' states, so its weight in the filled states can be too high.", "The f shell of La is empty in the free atom, so its count is mixed in from other states, and its weight in the filled states depends much on the projection.", "These states are calculated without spin–orbit coupling, which would split In 5p and Sb 5p.", "The remaining notes are on the crystal's structure and ground state.", "The gap in r²SCAN is typically 20 to 30% too narrow, by our tests."], "structure": {"cell": {"a": 7.546, "b": 7.673, "c": 10.758}, "sites": [["La", "4a", 0, 0, 0], ["La", "4c", 0.25, 0.25, 0.25], ["In", "4d", 0.25, 0.25, 0.75], ["Sb", "4b", 0, 0, 0.5], ["O", "4e", 0, 0.25, 0.1271], ["O", "4e", 0, 0.25, 0.4366], ["O", "4e", 0, 0.25, 0.8459], ["O", "16j", 0.1932, 0.0311, 0.6232]], "relaxed_in": "r²SCAN", "starting_structure": "a guess, made by putting other elements into another crystal's structure, and relaxing or resizing it with learned potentials"}, "values": {"filled_shells": {"La 5d": {"electrons_per_atom": 1.1, "centre_eV": -2.56, "lower_mark_eV": -4.2, "upper_mark_eV": -1.2}, "La 4f": {"electrons_per_atom": 0.2, "centre_eV": -1.68, "lower_mark_eV": -3.4, "upper_mark_eV": -0.7}, "In 5s": {"electrons_per_atom": 0.5, "centre_eV": -4.57, "lower_mark_eV": -6.5, "upper_mark_eV": -2.5}, "In 5p": {"electrons_per_atom": 0.7, "centre_eV": -2.95, "lower_mark_eV": -4.8, "upper_mark_eV": -1.5}, "Sb 5s": {"electrons_per_atom": 0.7, "centre_eV": -7.91, "lower_mark_eV": -9.5, "upper_mark_eV": -5.5}, "Sb 5p": {"electrons_per_atom": 1.1, "centre_eV": -4.54, "lower_mark_eV": -6.1, "upper_mark_eV": -2.9}, "O 2p": {"electrons_per_atom": 4.9, "centre_eV": -2.15, "lower_mark_eV": -4.7, "upper_mark_eV": -0.8}}, "shares_within_0.3_eV_of_the_valence_band_top_percent": {"O 2p": 93, "the rest": 5}, "shares_within_0.3_eV_of_the_conduction_band_bottom_percent": {"O 2p": 25, "Sb 5s": 22, "In 5s": 12, "La 5d": 3, "La 4f": 1, "the rest": 37}, "shares_of_the_highest_filled_state_percent": {"O 2p": 95, "the rest": 4}, "shares_of_the_lowest_empty_state_percent": {"O 2p": 22, "Sb 5s": 21, "In 5s": 13, "La 5d": 3, "the rest": 41}}, "ground_state": {"method": "r²SCAN", "program": "our DFT code", "energy_above_hull_meV_per_atom": 0, "magnetic_order": "none"}, "run_times": {"this_property": ["Our DFT code, r²SCAN single point with density of states (22 atoms, 4×4×4 k-mesh, 9×9×9 k-mesh for the density of states): 30 s on 16 vCPUs (AMD EPYC)."]}}